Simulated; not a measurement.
{"formula": "PdAgSn2", "space_group": "P-3m1", "property": "Bader charges", "method": {"name": "r²SCAN, with Bader's analysis of the density", "program": "our DFT code", "known_error": "In our tests on over 100 crystals, our DFT code's and VASP's mean charges of an element differed by 0.01 e in the median, and by about 0.3 e at most, in perchlorates, where our DFT code's match a calculation with all the electrons."}, "notes": ["A Bader charge is not an oxidation state: in a salt it's usually smaller, and in an alloy it also counts how the atoms share the space.", "Our own script averages the atoms' charges, and gives any maximum of the density on a bond between two like atoms of a non-metal or metalloid to those atoms.", "Electrons between the atoms, as in an electride, count as an atom's unless the density has a maximum there.", "The values leave out spin–orbit coupling."], "structure": {"cell": {"a": 4.203, "c": 5.634}, "sites": [["Pd", "1a", 0, 0, 0], ["Ag", "1b", 0, 0, 0.5], ["Sn", "2d", "1/3", "2/3", 0.2228]], "relaxed_in": "r²SCAN", "starting_structure": "a guess, made by putting other elements into another crystal's structure, and relaxing or resizing it with learned potentials"}, "values": {"mean_charges_e": {"Pd": -0.72, "Ag": -0.24, "Sn": 0.48}, "mean_basin_volumes_Å3": {"Pd": 20.0, "Ag": 20.6, "Sn": 22.8}}, "ground_state": {"method": "r²SCAN", "program": "our DFT code", "energy_above_hull_meV_per_atom": 45, "magnetic_order": "none"}, "run_times": {"this_property": ["Our DFT code, r²SCAN single point with Bader charges (4 atoms, 2,916 k-points): 28 s on 4 vCPUs (AMD EPYC)."]}}